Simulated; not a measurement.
{"formula": "La11Pd4Ga9", "space_group": "Cmmm", "property": "plasma frequency and Fermi velocity", "method": {"name": "r²SCAN", "program": "The DFT code and BoltzTraP2 26.3.1", "known_error": "In our tests on 28 metals, its plasma frequencies missed the measured ones by 13% in the median and were mostly too high, most of all in the magnets Fe and FeSn, at 1.7 and 2.6 times the measured."}, "notes": ["BoltzTraP2 interpolated the bands from 1054 irreducible k-points. The sums over the Fermi surface are at 300 K, without spin–orbit coupling. The plasma frequency is Drude's, unscreened. All electrons are taken to have one mean free path λ, which isn't calculated. Correlations that make electrons heavier are left out."], "structure": {"cell": {"a": 14.372, "b": 21.688, "c": 3.878}, "sites": [["La", "2a", 0, 0, 0], ["La", "4g", 0.305, 0, 0], ["La", "4i", 0, 0.1663, 0], ["La", "4i", 0, 0.3722, 0], ["La", "8p", 0.2349, 0.1768, 0], ["Pd", "8q", 0.1587, 0.3979, 0.5], ["Ga", "2c", 0.5, 0, 0.5], ["Ga", "8q", 0.0987, 0.2688, 0.5], ["Ga", "8q", 0.1494, 0.0698, 0.5]], "relaxed_in": "r²SCAN", "starting_structure": "a guess, made by putting other elements into a known structure and scaling its cell"}, "values": {"plasma_frequency_eV": 2.54, "rms_fermi_velocity_1e5_m_per_s": 3.38, "resistivity_times_mean_free_path_1e-16_ohm_m2": 27.9, "lowest_plasma_frequency_eV": 1.38, "highest_plasma_frequency_eV": 3.75, "resistivity_times_mean_free_path_along_best_axis_1e-16_ohm_m2": 13.8, "resistivity_times_mean_free_path_along_worst_axis_1e-16_ohm_m2": 80.4}, "ground_state": {"method": "r²SCAN", "program": "dft", "energy_above_hull_meV_per_atom": 45, "magnetic_order": "none"}, "notes_on_the_results": {"notes": ["The plasma frequency is 3.75 eV along c, 1.83 along a and 1.38 along b, with a root mean square of 2.54. On their own k-mesh, these sums have 0.55 states per eV and atom at the Fermi level.", "The resistivity times λ is 13.8 × 10⁻¹⁶ Ω m² along c, 44.8 along a and 80.4 along b, with a harmonic mean of 27.9."]}, "run_times": {"this_property": ["r²SCAN single point with band energies, 10 runs (24 atoms, 90 k-points): from 17 s (bands at 33 k-points) to 3.2 min (bands at 320 k-points) on 16 vCPUs, summing to 18 min.", "BoltzTraP2, band interpolation and Boltzmann transport, 5 runs (24 atoms, 18 bands): from 4 s (33 irreducible k-points) to 9 s (1,054 irreducible k-points) on 4 vCPUs (AMD EPYC), summing to 27 s.", "Together these used 4.8 vCPU-hours."]}}